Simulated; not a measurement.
{"material": "P6₃/mmc WS₂(0001) on P4mm BaTiO₃(100)", "family": "junctions of semiconductors and insulators", "design": {"substrate": "BaTiO3", "film": "WS2", "fit": 1}, "method": "One abrupt interface between two stoichiometric slabs in vacuum, at 0 K, with the film strained to the substrate. Indices are on the axes of each space group's standard setting. Each crystal was relaxed beforehand in r²SCAN+rVV10 in VASP. The learned potential PET-MAD ranked its faces and endings, and with D3 chose the arrangement, and but for magnetic metals and some other magnets set the film's thinning and inner displacements and each slab's far face, which DFT holds as they are. r²SCAN+rVV10 in our DFT code (PAW, 480 eV, dipole correction) relaxed up to 6 Å on each side of the interface, and the same atoms of each slab alone, for up to three pairs of endings. The values are those of the pair with the highest work of separation less the cost of its two cuts, which is the potential's less what the bare slabs gain in DFT. Band edges are those of the unstrained bulk crystals in HSE06, plus any spin–orbit shift from r²SCAN in VASP, lined up by the atoms' potentials in each slab's middle, and followed to the interface along any field there.", "check_against_measurements": {"summary": "The valence offsets were compared with published measurements on 103 pairs, whatever face was measured, and the conduction offsets on 40, many of them derived from measured gaps. They were 0.91 and 0.93 eV off (root mean square). Half of the valence offsets were within 0.38 eV, but 19 missed by over 1 eV, and the worst by 3.9 eV. Sorted afterwards, those with a face that is said to be made neutral by a partly filled plane, or with a warning of a field, did no better than predicting no change, and those with a gap of over 6 eV were about 1.2 eV off. The work and the dipole are unchecked. About a fifth of the library was added after this comparison: most of its magnets, ordered alloys and semimetals, every crystal of over 24 atoms, and those with Pr, Nd or a noble gas.", "properties": {"valence offset": {"bar": "missed, with a mean error in a change of 0.92 eV, against a bar of 0.35 and 1.76 for predicting no change", "least_change_taken_as_resolved": "0.95 eV"}, "conduction offset": {"bar": "missed, with a mean error in a change of 0.70 eV, against a bar of 0.35 and 1.42 for predicting no change", "least_change_taken_as_resolved": "0.95 eV"}}}, "warnings": ["Nothing tests how far the two crystals would react in time, or whether this interface could be grown. Other faces, endings or oxygen contents can give very different values."], "caution": "Some of these results are doubtful; see the notes after them.", "substrate": {"formula": "BaTiO3", "space_group": "P4mm", "lattice_lengths_A": [3.976, 3.976, 4.038], "face": "(100)", "cells_in_the_ending": 1, "outer_planes_before_relaxing": "TiO₂, BaO at 2.0 Å", "on_the_relaxed_bare_face": "each element's outermost atom lies at a depth of 0.0 Å for O, 0.1 Å for Ti and 1.9 Å for Ba", "hse06_gap_eV": 3.28, "r2scan_rvv10_gap_without_spin_orbit_coupling_eV": 2.21, "spin_orbit_coupling_included": true, "bare_ionisation_energy_eV": 7.46, "bare_electron_affinity_eV": 4.17}, "film": {"formula": "WS2", "space_group": "P6_3/mmc", "lattice_lengths_A": [3.167, 3.167, 12.419], "face": "(0001)", "cells_in_the_ending": 1, "outer_planes_before_relaxing": "S, W at 1.6 Å", "on_the_relaxed_bare_face": "each element's outermost atom lies at a depth of 0.0 Å for S and 1.6 Å for W", "note": "The lattice lengths are the unstrained crystal's, and the bare levels the strained film's.", "hse06_gap_eV": 1.5, "r2scan_rvv10_gap_without_spin_orbit_coupling_eV": 1.11, "spin_orbit_coupling_included": true, "bare_ionisation_energy_eV": 5.52, "bare_electron_affinity_eV": 4.02}, "fit": "9 cells of WS₂(0001) on 5 of BaTiO₃(100), with [1-100] along [011], in 80.3 Å² and 233 atoms; the film is strained by +3.4% and −0.8% in the plane and −0.1% along its normal", "values": {"valence_offset_eV": 1.61, "conduction_offset_eV": -0.17, "work_of_separation_J_per_m2": 0.49, "shortest_distance_across_A": 2.85, "interface_dipole_eV": -0.32, "alignment": "straddling (type I), with the lower conduction edge in WS₂ and the higher valence edge in WS₂"}, "standard_errors": {}, "definitions": {"valence_offset_eV": "The film's valence edge less the substrate's.", "conduction_offset_eV": "The film's conduction edge less the substrate's.", "work_of_separation_J_per_m2": "The energy to part the interface into two relaxed slabs, with the film still strained.", "shortest_distance_across_A": "The shortest distance between an atom of the substrate and one of the film.", "interface_dipole_eV": "How far joining raises the film's levels against the substrate's, from where a common vacuum level puts them."}, "search": ["the learned potential PET-MAD, with D3's dispersion, relaxed 32 placings of 2 pairs of endings, and has a work of separation of 0.64 J/m² for this one", "BaTiO₃ ends, before relaxing and in one cell of its face, in TiO₂, BaO at 2.0 Å", "WS₂ ends, before relaxing and in one cell of its face, in S, W at 1.6 Å"], "other_endings": ["in the same DFT with BaTiO₃ ending in BaO, TiO₂ at 2.0 Å, which ranks 0.06 J/m² behind: valence offset −0.93 eV, conduction offset −2.71 eV, dipole +0.76 eV and work of separation 0.43 J/m², with a bare ionisation energy of 3.83 eV for BaTiO₃ and S–O nearest across (its joined cell's furthest atom, of Ba, moved 0.08 Å; less sure, for a field in a slab and charge in r²SCAN's own bands)"], "bonding": "shortest distance across 2.85 Å (S–Ti, the film's atom first); contacts within 1.17 times their covalent radii and 0.7 Å of both atoms' shortest: S–Ti 5.0 per nm² at 2.85–3.00 Å", "structure": {"cell_A": [[3.976, 4.038, 0.0], [-11.928, 8.076, 0.0], [0.0, 0.0, 56.0]], "symbols": "Ba O Ti O O Ba O Ti O O Ba O Ti O O Ba O Ti O O Ba O Ti O O Ba O Ti O O Ba O Ti O O Ba O Ti O O Ba O Ti O O Ba O Ti O O Ba O Ti O O Ba O Ti O O Ba O Ti O O Ba O Ti O O Ba O Ti O O Ba O Ti O O Ba O Ti O O Ba O Ti O O Ba O Ti O O Ba O Ti O O Ba O Ti O O Ba O Ti O O Ba O Ti O O Ba O Ti O O Ba O Ti O O S W S S W S S W S S W S S W S S W S S W S S W S S W S S W S S W S S W S S W S S W S S W S S W S S W S S W S S W S S W S S W S S W S S W S S W S S W S S W S S W S S W S S W S S W S S W S S W S S W S S W S S W S S W S", "substrate_atoms": 125, "positions_from_the_learned_potential_A": [[-7.94, 8.1, 6.96], [-5.97, 10.04, 6.91], [-5.95, 10.15, 8.8], [-9.94, 8.01, 8.81], [-7.96, 10.06, 8.82], [-7.95, 8.09, 10.86], [-5.97, 10.05, 10.85], [-5.96, 10.16, 12.82], [-9.94, 7.99, 12.82], [-7.95, 10.05, 12.82], [-7.95, 8.09, 14.81], [-5.96, 10.05, 14.81], [-5.96, 10.16, 16.8], [-9.94, 7.99, 16.8], [-7.95, 10.05, 16.8], [-7.95, 8.09, 18.78], [-5.96, 10.05, 18.78], [-5.92, 10.18, 20.75], [-9.95, 7.97, 20.76], [-7.98, 10.04, 20.77], [-7.96, 8.09, 22.82], [-5.96, 10.04, 22.76], [-6.05, 10.18, 24.64], [-9.9, 7.94, 24.72], [-7.87, 10.01, 24.74], [-3.97, 4.06, 6.96], [-2.0, 6.01, 6.91], [-1.97, 6.11, 8.8], [-1.99, 8.01, 8.81], [-3.98, 6.02, 8.82], [-3.97, 4.05, 10.86], [-1.99, 6.01, 10.85], [-1.99, 6.13, 12.82], [-1.99, 7.99, 12.82], [-3.98, 6.01, 12.82], [-3.98, 4.05, 14.81], [-1.99, 6.01, 14.81], [-1.99, 6.13, 16.8], [-1.99, 7.99, 16.8], [-3.98, 6.01, 16.8], [-3.98, 4.05, 18.78], [-1.99, 6.01, 18.78], [-1.94, 6.14, 20.76], [-2.0, 7.97, 20.77], [-4.01, 6.0, 20.77], [-3.98, 4.05, 22.82], [-1.98, 6.0, 22.75], [-2.08, 6.16, 24.65], [-1.95, 7.95, 24.7], [-3.9, 5.98, 24.72], [-3.97, 8.1, 6.96], [-5.97, 6.01, 6.91], [-5.95, 6.11, 8.8], [-5.97, 8.01, 8.81], [-7.96, 6.02, 8.82], [-3.97, 8.09, 10.86], [-5.97, 6.01, 10.85], [-5.96, 6.13, 12.82], [-5.96, 7.99, 12.82], [-7.95, 6.01, 12.82], [-3.98, 8.09, 14.81], [-5.96, 6.01, 14.81], [-5.96, 6.13, 16.8], [-5.96, 7.99, 16.8], [-7.95, 6.01, 16.8], [-3.98, 8.09, 18.78], [-5.96, 6.01, 18.78], [-5.91, 6.14, 20.77], [-5.98, 7.98, 20.77], [-7.99, 6.0, 20.76], [-3.99, 8.1, 22.82], [-5.96, 6.0, 22.74], [-6.05, 6.14, 24.66], [-5.93, 7.93, 24.72], [-7.87, 5.98, 24.75], [0.01, 0.02, 6.96], [-9.95, 10.04, 6.91], [2.0, 2.07, 8.8], [1.99, 3.97, 8.81], [-0.01, 1.98, 8.82], [0.0, 0.01, 10.86], [-9.94, 10.05, 10.85], [1.99, 2.09, 12.82], [1.99, 3.95, 12.82], [-0.0, 1.97, 12.82], [-0.0, 0.01, 14.81], [-9.94, 10.05, 14.81], [1.99, 2.09, 16.8], [1.99, 3.95, 16.8], [-0.0, 1.97, 16.8], [-0.0, 0.01, 18.78], [-9.94, 10.05, 18.78], [2.04, 2.11, 20.77], [1.98, 3.94, 20.77], [-0.03, 1.96, 20.77], [-0.01, 0.02, 22.82], [-9.93, 10.04, 22.74], [1.9, 2.11, 24.66], [2.03, 3.9, 24.71], [0.09, 1.95, 24.73], [0.01, 4.06, 6.96], [-2.0, 1.97, 6.91], [-1.97, 2.07, 8.8], [-1.99, 3.97, 8.81], [-0.01, 6.02, 8.82], [0.0, 4.05, 10.86], [-1.99, 1.97, 10.85], [-1.99, 2.09, 12.82], [-1.99, 3.95, 12.82], [-0.0, 6.01, 12.82], [0.0, 4.05, 14.81], [-1.99, 1.97, 14.81], [-1.99, 2.09, 16.8], [-1.99, 3.95, 16.8], [-0.0, 6.01, 16.8], [0.0, 4.05, 18.78], [-1.99, 1.97, 18.78], [-1.94, 2.1, 20.76], [-2.0, 3.94, 20.77], [-0.03, 6.0, 20.77], [-0.01, 4.05, 22.83], [-1.99, 1.97, 22.75], [-2.07, 2.1, 24.66], [-1.96, 3.89, 24.74], [0.08, 5.98, 24.77], [-5.39, 4.04, 49.09], [-3.18, 8.53, 47.54], [-5.38, 4.04, 45.99], [-3.18, 8.53, 42.93], [-5.38, 4.04, 41.38], [-3.18, 8.53, 39.83], [-5.38, 4.05, 36.71], [-3.18, 8.53, 35.16], [-5.38, 4.05, 33.61], [-5.81, 5.84, 30.59], [-4.02, 5.39, 29.05], [-5.8, 5.85, 27.5], [0.8, 5.84, 49.09], [-0.98, 6.29, 47.54], [0.8, 5.84, 45.99], [-0.97, 6.28, 42.93], [0.81, 5.84, 41.38], [-0.97, 6.28, 39.83], [0.81, 5.84, 36.71], [-0.97, 6.29, 35.16], [0.81, 5.84, 33.61], [-3.59, 3.61, 30.62], [-1.82, 3.16, 29.07], [-3.6, 3.6, 27.51], [-2.29, 4.94, 49.09], [-4.07, 5.39, 47.54], [-2.29, 4.94, 45.99], [-4.06, 5.39, 42.93], [-2.28, 4.94, 41.38], [-4.06, 5.39, 39.83], [-2.28, 4.94, 36.71], [-4.06, 5.39, 35.16], [-2.28, 4.94, 33.61], [-2.71, 6.75, 30.59], [-0.92, 6.29, 29.07], [-2.69, 6.71, 27.52], [3.01, 3.6, 49.09], [1.23, 4.04, 47.54], [3.01, 3.6, 45.99], [1.24, 4.04, 42.93], [3.02, 3.59, 41.38], [1.24, 4.04, 39.83], [3.02, 3.6, 36.71], [1.24, 4.04, 35.16], [3.02, 3.6, 33.61], [-1.38, 1.35, 30.59], [0.39, 0.91, 29.04], [-1.4, 1.37, 27.5], [-0.08, 2.7, 49.09], [-1.86, 3.14, 47.54], [-0.08, 2.7, 45.99], [-1.85, 3.14, 42.93], [-0.08, 2.7, 41.38], [-1.85, 3.14, 39.83], [-0.08, 2.7, 36.71], [-1.85, 3.15, 35.16], [-0.07, 2.7, 33.61], [-0.49, 4.49, 30.61], [1.27, 4.05, 29.05], [-0.5, 4.49, 27.51], [-6.71, 9.43, 49.09], [-8.49, 9.87, 47.54], [-6.71, 9.43, 45.99], [-8.48, 9.87, 42.93], [-6.7, 9.43, 41.38], [-8.48, 9.87, 39.83], [-6.7, 9.43, 36.71], [-8.48, 9.88, 35.16], [-6.7, 9.43, 33.61], [-7.13, 11.24, 30.61], [-9.32, 6.75, 29.07], [-7.12, 11.21, 27.52], [-9.8, 8.53, 49.09], [0.35, 0.9, 47.54], [-9.8, 8.53, 45.99], [0.36, 0.9, 42.93], [-9.79, 8.53, 41.38], [0.36, 0.9, 39.83], [-9.79, 8.53, 36.71], [0.36, 0.9, 35.16], [-9.79, 8.53, 33.61], [1.7, 2.25, 30.59], [-8.44, 9.87, 29.06], [1.73, 2.24, 27.51], [-4.5, 7.19, 49.09], [-6.28, 7.63, 47.54], [-4.5, 7.18, 45.99], [-6.27, 7.63, 42.93], [-4.49, 7.18, 41.38], [-6.27, 7.63, 39.83], [-4.49, 7.19, 36.71], [-6.27, 7.63, 35.16], [-4.49, 7.19, 33.61], [-4.91, 8.98, 30.6], [-3.14, 8.54, 29.04], [-4.94, 8.99, 27.51], [-7.59, 6.29, 49.09], [-9.37, 6.73, 47.54], [-7.59, 6.29, 45.99], [-9.36, 6.73, 42.93], [-7.59, 6.29, 41.38], [-9.36, 6.73, 39.83], [-7.59, 6.29, 36.71], [-9.36, 6.73, 35.16], [-7.59, 6.29, 33.61], [-8.01, 8.09, 30.62], [-6.24, 7.64, 29.06], [-8.01, 8.08, 27.51]], "relaxed_positions_A": [[-7.94, 8.1, 6.96], [-5.97, 10.04, 6.91], [-5.95, 10.15, 8.8], [-9.94, 8.01, 8.81], [-7.96, 10.06, 8.82], [-7.95, 8.09, 10.86], [-5.97, 10.05, 10.85], [-5.96, 10.16, 12.82], [-9.94, 7.99, 12.82], [-7.95, 10.05, 12.82], [-7.95, 8.09, 14.81], [-5.96, 10.05, 14.81], [-5.96, 10.16, 16.8], [-9.94, 7.99, 16.8], [-7.95, 10.05, 16.8], [-7.95, 8.09, 18.78], [-5.96, 10.05, 18.78], [-5.91, 10.18, 20.74], [-9.96, 7.97, 20.77], [-7.99, 10.04, 20.77], [-7.96, 8.08, 22.83], [-5.96, 10.04, 22.77], [-6.04, 10.17, 24.63], [-9.9, 7.93, 24.73], [-7.88, 10.0, 24.75], [-3.97, 4.06, 6.96], [-2.0, 6.01, 6.91], [-1.97, 6.11, 8.8], [-1.99, 8.01, 8.81], [-3.98, 6.02, 8.82], [-3.97, 4.05, 10.86], [-1.99, 6.01, 10.85], [-1.99, 6.13, 12.82], [-1.99, 7.99, 12.82], [-3.98, 6.01, 12.82], [-3.98, 4.05, 14.81], [-1.99, 6.01, 14.81], [-1.99, 6.13, 16.8], [-1.99, 7.99, 16.8], [-3.98, 6.01, 16.8], [-3.98, 4.05, 18.78], [-1.99, 6.01, 18.78], [-1.93, 6.14, 20.75], [-2.0, 7.97, 20.77], [-4.01, 6.0, 20.77], [-3.98, 4.05, 22.83], [-1.98, 6.0, 22.77], [-2.07, 6.15, 24.64], [-1.95, 7.94, 24.72], [-3.9, 5.97, 24.73], [-3.97, 8.1, 6.96], [-5.97, 6.01, 6.91], [-5.95, 6.11, 8.8], [-5.97, 8.01, 8.81], [-7.96, 6.02, 8.82], [-3.97, 8.09, 10.86], [-5.97, 6.01, 10.85], [-5.96, 6.13, 12.82], [-5.96, 7.99, 12.82], [-7.95, 6.01, 12.82], [-3.98, 8.09, 14.81], [-5.96, 6.01, 14.81], [-5.96, 6.13, 16.8], [-5.96, 7.99, 16.8], [-7.95, 6.01, 16.8], [-3.98, 8.09, 18.78], [-5.96, 6.01, 18.78], [-5.91, 6.14, 20.76], [-5.98, 7.98, 20.77], [-7.99, 6.0, 20.77], [-3.99, 8.09, 22.83], [-5.97, 6.0, 22.75], [-6.04, 6.14, 24.66], [-5.93, 7.93, 24.74], [-7.87, 5.98, 24.75], [0.01, 0.02, 6.96], [-9.95, 10.04, 6.91], [2.0, 2.07, 8.8], [1.99, 3.97, 8.81], [-0.01, 1.98, 8.82], [0.0, 0.01, 10.86], [-9.94, 10.05, 10.85], [1.99, 2.09, 12.82], [1.99, 3.95, 12.82], [0.0, 1.97, 12.82], [0.0, 0.01, 14.81], [-9.94, 10.05, 14.81], [1.99, 2.09, 16.8], [1.99, 3.95, 16.8], [0.0, 1.97, 16.8], [0.0, 0.01, 18.78], [-9.94, 10.05, 18.78], [2.04, 2.1, 20.76], [1.97, 3.94, 20.77], [-0.04, 1.97, 20.77], [-0.01, 0.01, 22.83], [-9.93, 10.04, 22.75], [1.91, 2.1, 24.66], [2.03, 3.9, 24.72], [0.08, 1.94, 24.73], [0.01, 4.06, 6.96], [-2.0, 1.97, 6.91], [-1.97, 2.07, 8.8], [-1.99, 3.97, 8.81], [-0.01, 6.02, 8.82], [0.0, 4.05, 10.86], [-1.99, 1.97, 10.85], [-1.99, 2.09, 12.82], [-1.99, 3.95, 12.82], [0.0, 6.01, 12.82], [0.0, 4.05, 14.81], [-1.99, 1.97, 14.81], [-1.99, 2.09, 16.8], [-1.99, 3.95, 16.8], [0.0, 6.01, 16.8], [0.0, 4.05, 18.78], [-1.99, 1.97, 18.78], [-1.93, 2.1, 20.75], [-2.01, 3.94, 20.77], [-0.04, 6.0, 20.77], [-0.01, 4.05, 22.84], [-1.99, 1.97, 22.77], [-2.07, 2.09, 24.65], [-1.95, 3.89, 24.75], [0.08, 5.97, 24.77], [-5.44, 4.02, 49.24], [-3.24, 8.5, 47.69], [-5.44, 4.02, 46.14], [-3.23, 8.5, 43.08], [-5.43, 4.02, 41.53], [-3.23, 8.5, 39.98], [-5.43, 4.02, 36.86], [-3.23, 8.5, 35.31], [-5.43, 4.02, 33.76], [-5.81, 5.84, 30.58], [-4.02, 5.39, 29.04], [-5.8, 5.85, 27.48], [0.74, 5.81, 49.24], [-1.03, 6.26, 47.69], [0.75, 5.81, 46.14], [-1.03, 6.26, 43.08], [0.75, 5.81, 41.53], [-1.03, 6.26, 39.98], [0.75, 5.82, 36.86], [-1.03, 6.26, 35.31], [0.75, 5.82, 33.76], [-3.59, 3.61, 30.6], [-1.82, 3.17, 29.05], [-3.59, 3.6, 27.5], [-2.35, 4.92, 49.24], [-4.12, 5.36, 47.69], [-2.35, 4.92, 46.14], [-4.12, 5.36, 43.08], [-2.34, 4.91, 41.53], [-4.12, 5.36, 39.98], [-2.34, 4.92, 36.86], [-4.12, 5.36, 35.31], [-2.34, 4.92, 33.76], [-2.71, 6.74, 30.58], [-0.91, 6.29, 29.06], [-2.69, 6.72, 27.5], [2.95, 3.57, 49.24], [1.18, 4.02, 47.69], [2.96, 3.57, 46.14], [1.18, 4.02, 43.08], [2.96, 3.57, 41.53], [1.18, 4.01, 39.98], [2.96, 3.57, 36.86], [1.18, 4.02, 35.31], [2.96, 3.57, 33.76], [-1.38, 1.35, 30.58], [0.39, 0.91, 29.03], [-1.4, 1.38, 27.49], [-0.14, 2.67, 49.24], [-1.91, 3.12, 47.69], [-0.14, 2.67, 46.14], [-1.91, 3.12, 43.08], [-0.13, 2.67, 41.53], [-1.91, 3.12, 39.98], [-0.13, 2.67, 36.86], [-1.91, 3.12, 35.31], [-0.13, 2.67, 33.76], [-0.49, 4.49, 30.6], [1.28, 4.05, 29.03], [-0.5, 4.49, 27.5], [-6.77, 9.4, 49.24], [-8.54, 9.85, 47.69], [-6.76, 9.4, 46.14], [-8.54, 9.85, 43.08], [-6.76, 9.4, 41.53], [-8.54, 9.85, 39.98], [-6.76, 9.4, 36.86], [-8.54, 9.85, 35.31], [-6.76, 9.4, 33.76], [-7.13, 11.24, 30.6], [-9.32, 6.75, 29.05], [-7.12, 11.22, 27.51], [-9.86, 8.51, 49.24], [0.29, 0.88, 47.69], [-9.86, 8.5, 46.14], [0.3, 0.87, 43.08], [-9.85, 8.5, 41.53], [0.3, 0.87, 39.98], [-9.85, 8.51, 36.86], [0.3, 0.88, 35.31], [-9.85, 8.51, 33.76], [1.71, 2.25, 30.58], [-8.43, 9.88, 29.05], [1.73, 2.24, 27.49], [-4.56, 7.16, 49.24], [-6.33, 7.61, 47.69], [-4.56, 7.16, 46.14], [-6.33, 7.6, 43.08], [-4.55, 7.16, 41.53], [-6.33, 7.6, 39.98], [-4.55, 7.16, 36.86], [-6.33, 7.61, 35.31], [-4.55, 7.16, 33.76], [-4.91, 8.98, 30.59], [-3.14, 8.54, 29.02], [-4.93, 8.99, 27.5], [-7.65, 6.26, 49.24], [-9.43, 6.71, 47.69], [-7.65, 6.26, 46.14], [-9.42, 6.71, 43.08], [-7.64, 6.26, 41.53], [-9.42, 6.71, 39.98], [-7.64, 6.26, 36.86], [-9.42, 6.71, 35.31], [-7.64, 6.26, 33.76], [-8.0, 8.09, 30.61], [-6.23, 7.65, 29.04], [-8.01, 8.09, 27.49]], "largest_force_eV_per_A": 0.01}, "notes_on_the_results": {"warnings": ["The joined cell has rearranged, moving an atom of W in WS₂ by 2.0 Å, and another search could end elsewhere."]}, "run_times": ["structure search with the learned potential PET-MAD and D3 (233 atoms): 474 s on 16 vCPUs (AMD EPYC).", "r²SCAN+rVV10 potentials and edges of a bulk crystal in our DFT code, 2 runs (5 to 6 atoms): 7 s each on 16 vCPUs (AMD EPYC, Intel Xeon).", "HSE06 band edges of a bulk crystal in our DFT code, 2 runs (5 to 6 atoms): 10 to 14 s each on 16 vCPUs (AMD EPYC, Intel Xeon).", "r²SCAN+rVV10 relaxation of a slab in our DFT code, 5 runs (108 to 233 atoms): 70 to 2,330 s each on 16 vCPUs (AMD EPYC, Intel Xeon).", "r²SCAN+rVV10 single point of a slab in our DFT code, 5 runs (108 to 233 atoms): 67 to 819 s each on 16 vCPUs (AMD EPYC, Intel Xeon)."]}